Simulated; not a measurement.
{"formula": "KReF8", "space_group": "P4/nmm", "property": "orbital make-up of the electronic states", "method": {"name": "r²SCAN, with Löwdin's projections of the states", "program": "our DFT code", "known_error": "In our tests on 61 crystals, our DFT code and VASP agreed within 0.05 eV on a centre and 1 point on a share nine times in ten, but another choice of orbitals often changes a share by 10 to 60% of itself, and typically moves a centre by 0.1 eV, or by 0.3 for an early metal's d and 0.7 for a metal's p."}, "notes": ["Our DFT code projects the states on free atoms' orbitals, made orthogonal by Löwdin's method, and our own script averages over energy, so counts and shares are approximate.", "A shell's centre is the mean energy of the middle 80% of its filled states, over all its element's atoms, and its marks are the means around their 10% and 90% points. Its count includes its share of the bonds, so a formally empty shell has one too.", "What a shell has below the lowest energy that is counted, as in the 2s bands of N, O and F, is left out, so its count can be short.", "Energies are from the valence-band top, and states are counted down to −12 eV, or −17 for K 3p. A shell may have gaps between its marks, so its centre is a mean and needn't be a level. Weight in a distant band can pull a mark far out, and the centre too.", "The shares of the highest filled and the lowest empty state are means over any states that are degenerate with them. Those within 0.3 eV can differ, since a flatter band nearby can outweigh that state.", "The rest of the states lies in shells that aren't named, such as most elements' outer s, or in no orbital, as between the atoms. Most metals' empty p shells aren't projected on, so their neighbours' counts and shares take in part of that weight.", "These states are calculated without spin–orbit coupling, which would split Re 5d.", "The remaining notes are on the crystal's structure and ground state.", "The gap of a halide in r²SCAN is typically 25 to 35% too narrow, by our tests."], "values": {"filled_shells": {"K 3p": {"electrons_per_atom": 6.0, "centre_eV": -9.27, "lower_mark_eV": -9.3, "upper_mark_eV": -9.2}, "Re 5d": {"electrons_per_atom": 3.4, "centre_eV": -5.42, "lower_mark_eV": -5.7, "upper_mark_eV": -4.9}, "F 2p": {"electrons_per_atom": 5.4, "centre_eV": -2.21, "lower_mark_eV": -5.3, "upper_mark_eV": -0.5}}, "shares_within_0.3_eV_of_the_valence_band_top_percent": {"F 2p": 100}, "shares_within_0.3_eV_of_the_conduction_band_bottom_percent": {"Re 5d": 59, "F 2p": 38, "the rest": 3}, "shares_of_the_highest_filled_state_percent": {"F 2p": 100}, "shares_of_the_lowest_empty_state_percent": {"Re 5d": 59, "F 2p": 38, "the rest": 4}}, "structure": {"origin_choice": 2, "cell": {"a": 7.324, "c": 4.949}, "sites": [["K", "2a", 0.75, 0.25, 0], ["Re", "2c", 0.25, 0.25, 0.3951], ["F", "8i", 0.25, 0.0314, 0.598], ["F", "8j", 0.0965, 0.0965, 0.1834]], "relaxed_in": "r²SCAN", "starting_structure": "a guess, made by putting other elements into another crystal's structure, and relaxing or resizing it with learned potentials"}, "ground_state": {"method": "r²SCAN", "program": "our DFT code", "energy_above_hull_meV_per_atom": 0, "magnetic_order": "none"}, "notes_on_the_results": {"notes": ["The highest energy at which K 3p holds most of the states is −9.22 eV, and the next band begins 3.45 eV above that."]}, "run_times": {"this_property": ["Our DFT code, r²SCAN single point with density of states (20 atoms, 80 k-points, 704-point k-mesh for the density of states): 24 s on 16 vCPUs (Intel Xeon)."]}}